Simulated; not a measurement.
{"title": "Diffusion of Ar through Pt, as an interstitial", "series": ["Ar in elemental metals, between the sites", "Light impurities in Pt, between the sites"], "method": "Plane-wave PAW DFT in VASP 6.6.1, in a neutral periodic cell of the ideal crystal, of fixed size, with no spin–orbit coupling. The supercells have no spin, though PBEsol tested the guest's main structures for a moment. The learned potentials PET-OMat-S 1.0 and PET-MAD-S 1.6 proposed structures and shaped the optimiser's steps, and give none of the values. r²SCAN relaxed them with quicker settings: a coarse 2×2×2 k-mesh, a smearing of 0.2 eV, a cutoff of 400 eV, and softer PAW datasets, some with fewer semicore shells. Those also gave the guest's force constants, by central differences with the host held still. Its final energies are single points at 500 eV, with the recommended or harder datasets, on a 5×5×5 mesh in the coarse mesh's density (Harris's energy), extrapolated from a smearing of 0.1 eV to none. For those each structure was given any symmetry that it had within 0.1 Å, and stretched to those datasets' lattice, which was relaxed at 800 eV. r²SCAN+rVV10, PBEsol and RPBE gave single points at those structures on the coarse mesh, stretched to each one's own lattice (for r²SCAN+rVV10 only to first order, by the pressure), and take r²SCAN's correction for the mesh and its force constants. Each relaxed its own gases and elements.", "search": "Between them the potentials found 11 forms and tried 87 paths. r²SCAN's runs on those that could matter numbered 30 for single points, 1 for relaxations and 8 for searches for saddles. Each new saddle that converged was followed down to its ends. Twenty random cases were searched again, harder and from another seed but with the same potentials. They gave no path that was over 0.02 eV (1%) lower. The guest may push out a host atom that stays near, but the crystal has no other defect. In a real film, grain boundaries are often much faster than the lattice.", "definitions": "A migration barrier is the highest saddle of the lowest path found on which the guest can travel without end in those directions, over its lowest form. Directions are on the conventional cell's three axes. The diffusivity is a lone interstitial's, from harmonic transition-state theory for each hop found, summed over the crystal's network of them. It counts only the guest's own vibrations, and leaves out the host's, tunnelling, recrossing, expansion, melting and changes of phase. The theory fails where a barrier is under a few kT, and an error of 0.1 eV is 0.75 decades at 400 °C. The activation energy and D₀ are those of the tangent to ln D against 1/kT. The permeability is the interstitials' steady flux times a film's thickness, with 1 bar of each named gas on one side and no guest on the other. It assumes a dilute solution, surfaces in equilibrium with the gases, and that no compound of the guest forms, so under a reactive gas it's only a coefficient, to be scaled down to the guest's real activity. A relaxation volume is the defect's swelling of the crystal at a fixed shape: the rise in the cell's pressure times its volume, over the bulk modulus for an even scaling of the perfect crystal. A free crystal's can differ much where the crystal is anisotropic or its atoms shift under pressure, and a small one even in sign. The strain energy is roughly what the even swelling would release, and hasn't been taken off.", "known_errors": "We found no sound measurement for this sort of guest and host, so these values are unchecked. In tests, a still finer mesh moved barriers by up to 0.04 eV (3%) in eight cases, harder datasets at 600 eV by up to 0.01 eV (1%) in six, and a self-consistent density by as much in five. The fine mesh's own correction can be 0.2 eV (about 10%), so the path that the coarse one chose may not be quite the lowest. The cell's size wasn't tested. Relaxation volumes come from the coarse mesh, and were up to 12% off for five interstitials, and probably about 20% for copper's vacancy, though one doubtful test gave 50%. A hop that seemed to lie well under the highest had only one single point, which can miss its top.", "doubts": ["In tests with spin in another program, r²SCAN gave this crystal moments, alone or around a vacancy, which are probably an error of that functional. These runs leave them out.", "Some of these results are doubtful; see the notes after them."], "host": {"name": "Pt", "structure": "face-centred cubic", "space_group": "Fm-3m (225)", "r²SCAN lattice constants, Å": [3.944, 3.944, 3.944], "r²SCAN bulk modulus, under a uniform stretch with no relaxation, GPa": 271, "supercell": "108 sites, about 12 Å or more from their images"}, "traps": "In r²SCAN, a vacancy binds this guest by 5.34 eV. With vacancies in equilibrium, r²SCAN has only about 10^-35 of the guests as interstitials at 400 °C. So a measured diffusivity would be that much lower, unless the guest moves faster with vacancies, which wasn't calculated. Such traps lower the effective diffusivity, but not the steady permeation by interstitials.", "values": {"migration barrier in all three dimensions, eV": {"static": {"r²SCAN": 0.85, "r²SCAN+rVV10": 0.72, "PBEsol": 0.49, "RPBE": 0.91}, "with zero-point energies": {"r²SCAN": 0.84, "r²SCAN+rVV10": 0.71, "PBEsol": 0.48, "RPBE": 0.9}}, "agreement": "r²SCAN, r²SCAN+rVV10, PBEsol and RPBE put the lowest static barrier from 0.49 to 0.91 eV, a spread of 49% of r²SCAN's value. Only r²SCAN is at its own minimum and saddle, which may explain part of that.", "diffusivity": {"log₁₀ D, with D in m²/s": {"100 °C": {"r²SCAN": -18.9, "r²SCAN+rVV10": -17.3, "PBEsol": -13.7, "RPBE": -19.8}, "400 °C": {"r²SCAN": -13.8, "r²SCAN+rVV10": -12.9, "PBEsol": -10.8, "RPBE": -14.3}, "800 °C": {"r²SCAN": -11.4, "r²SCAN+rVV10": -10.9, "PBEsol": -9.5, "RPBE": -11.7}}, "activation energy at 400 °C, eV": {"r²SCAN": 0.85, "r²SCAN+rVV10": 0.72, "PBEsol": 0.46, "RPBE": 0.93}, "log₁₀ D₀ at 400 °C, with D₀ in m²/s": {"r²SCAN": -7.5, "r²SCAN+rVV10": -7.5, "PBEsol": -7.4, "RPBE": -7.3}}, "log₁₀ of the permeability, in atoms m⁻¹ s⁻¹": {"under Ar": {"100 °C": {"r²SCAN": -138.3, "r²SCAN+rVV10": -139.4, "PBEsol": -141.8, "RPBE": -135.9}, "400 °C": {"r²SCAN": -69.8, "r²SCAN+rVV10": -70.4, "PBEsol": -71.6, "RPBE": -68.4}, "800 °C": {"r²SCAN": -37.9, "r²SCAN+rVV10": -38.4, "PBEsol": -39.1, "RPBE": -37.0}}}}, "the lowest form, in r²SCAN": {"form": "The guest is on a site of Pt, 0.16 Å from its centre. An atom of Pt (3.0 Å from the guest) lies off the sites, or shares one.", "guest's nearest atoms' distances, Å": {"Pt": [2.87, 2.87, 2.87, 2.92, 2.92, 2.92, 2.92, 2.92, 2.92, 2.95, 2.95, 2.95, 3.04]}, "guest's Bader charge, e": -0.05, "guest's Bader volume, Å³": 14.1, "quanta of the guest's vibrations, meV": [28, 28, 30], "relaxation volume, Å³": 39.1, "strain energy of the fixed cell, eV": 0.78, "atoms around the guest (x y z from it, Å)": "Pt 1.98 -0.65 1.98; Pt -0.65 1.98 1.98; Pt 1.98 1.98 -0.65; Pt -0.17 -2.18 1.93; Pt 1.93 -2.18 -0.17; Pt -2.18 -0.17 1.93; Pt 1.93 -0.17 -2.18; Pt -2.18 1.93 -0.17; Pt -0.17 1.93 -2.18; Pt -2.08 -2.08 -0.10; Pt -0.10 -2.08 -2.08; Pt -2.08 -0.10 -2.08; Pt 1.76 1.76 1.76"}, "the highest saddle for travel in all three dimensions, in r²SCAN": {"on a hop in which": "the guest moves 0.72 Å and an atom of Pt moves 0.66 Å", "form": "The guest lies 1.57 Å from the nearest site, which is one of Pt.", "guest's nearest atoms' distances, Å": {"Pt": [2.21, 2.26, 2.26, 2.41]}, "guest's Bader charge, e": -0.01, "guest's Bader volume, Å³": 11.8, "quanta of the guest's vibrations across the path, meV": [27, 43], "relaxation volume, Å³": 31.5, "strain energy of the fixed cell, eV": 0.51, "atoms around the guest (x y z from it, Å)": "Pt -1.60 -1.08 -1.08; Pt 1.24 -1.00 1.60; Pt 1.24 1.60 -1.00; Pt -1.30 1.44 1.44; Pt 0.91 -0.81 -2.81; Pt 0.91 -2.81 -0.81; Pt 2.90 -0.81 -0.81; Pt -1.05 1.13 -2.77; Pt -1.05 -2.77 1.13; Pt 2.88 1.16 1.16; Pt -3.07 -0.78 1.19; Pt -3.07 1.19 -0.78; Pt -1.07 -0.80 3.14; Pt -1.07 3.14 -0.80; Pt 0.88 1.19 3.16; Pt 0.88 3.16 1.19"}, "path": {"about": "These hops can be repeated without end, with any steps between forms that differ by under 0.35 Å, which are taken to have no barrier and aren't listed. Energies here are r²SCAN's with the quicker settings, which can be 0.1 eV or more off, over form A, which is the lowest. A form with no energy wasn't fully relaxed in DFT, and its shape may be a learned potential's. A is in none of these hops, so the barrier includes their forms' height over it, and reaching them from A may cost more.", "forms": {"A": {"energy, eV": 0.0, "form": "The guest is on a site of Pt, 0.16 Å from its centre. An atom of Pt (3.0 Å from the guest) lies off the sites, or shares one.", "guest's nearest atoms' distances, Å": {"Pt": [2.87, 2.87, 2.87, 2.92, 2.92, 2.92, 2.92, 2.92, 2.92, 2.95, 2.95, 2.95, 3.04]}}, "B": {"energy, eV": null, "form": "The guest lies 1.46 Å from the nearest site, which is one of Pt. Sites with no atom of their own within 0.7 Å: Pt (1.5 Å from the guest), Pt (1.5 Å from the guest). An atom of Pt (2.2 Å from the guest) lies off the sites, or shares one. An atom of Pt (2.2 Å from the guest) lies off the sites, or shares one.", "guest's nearest atoms' distances, Å": {"Pt": [2.22, 2.22, 2.45, 2.46]}}, "C": {"energy, eV": null, "form": "The guest lies 0.75 Å from the nearest site, which is one of Pt. Sites with no atom of their own within 0.7 Å: Pt (0.7 Å from the guest), Pt (3.5 Å from the guest). An atom of Pt (2.2 Å from the guest) lies off the sites, or shares one. An atom of Pt (4.5 Å from the guest) lies off the sites, or shares one.", "guest's nearest atoms' distances, Å": {"Pt": [2.23, 2.35, 2.65, 2.66, 2.7, 2.72]}}}, "hops": [{"from": "B", "to": "C", "in which": "the guest moves 0.75 Å, an atom of Pt moves 0.73 Å and an atom of Pt moves 0.71 Å", "top, eV": 0.57}, {"from": "C", "to": "B", "in which": "the guest moves 0.75 Å, an atom of Pt moves 0.73 Å and an atom of Pt moves 0.71 Å", "top, eV": 0.57}, {"from": "B", "to": "B", "in which": "the guest moves 0.72 Å and an atom of Pt moves 0.66 Å", "top, eV": 0.63}]}, "notes_on_the_results": {"doubts": ["The fixed cell holds 0.78 eV of strain with the lowest interstitial, and in a larger one its energy would probably be lower by half of that or more.", "The fixed cell holds 0.51 eV of strain with the highest saddle, and in a larger one its energy would probably be lower by half of that or more.", "With the quicker settings, which chose the path, r²SCAN's barrier was 0.63 eV."]}, "run_times": ["a perfect crystal, relaxed in r²SCAN in VASP, 3 runs (1 atoms): 50 to 105 s each on 32 vCPUs (AMD EPYC).", "a perfect crystal, relaxed in PBEsol in VASP, 2 runs (1 atoms): 38 to 56 s each on 32 vCPUs (AMD EPYC).", "a perfect crystal, relaxed in RPBE in VASP, 2 runs (1 atoms): 44 to 72 s each on 32 vCPUs (AMD EPYC).", "a perfect crystal, relaxed in r²SCAN+rVV10 in VASP, 2 runs (1 atoms): 81 to 87 s each on 32 vCPUs (AMD EPYC).", "a reference gas, relaxed in r²SCAN in VASP, with its vibrations (1 atoms): 55 s on 16 vCPUs (AMD EPYC).", "a reference gas, relaxed in PBEsol in VASP, with its vibrations (1 atoms): 25 s on 16 vCPUs (Intel Xeon).", "a reference gas, relaxed in RPBE in VASP, with its vibrations (1 atoms): 31 s on 16 vCPUs (AMD EPYC).", "a reference gas, relaxed in r²SCAN+rVV10 in VASP, with its vibrations (1 atoms): 80 s on 16 vCPUs (Intel Xeon).", "single points in r²SCAN and r²SCAN+rVV10 in VASP, with Bader charges by critic2, and r²SCAN's levels on the fine mesh, 5 runs (108 to 109 atoms): 2,286 to 8,401 s each on 32 vCPUs (AMD EPYC, Intel Xeon).", "a PBEsol single point in VASP, on the coarse mesh, 5 runs (108 to 109 atoms): 720 to 1,705 s each on 16 vCPUs (AMD EPYC, Intel Xeon).", "a RPBE single point in VASP, on the coarse mesh, 5 runs (108 to 109 atoms): 846 to 1,082 s each on 16 vCPUs (AMD EPYC).", "a search for forms and paths with the learned potential PET-OMat-S 1.0, which only proposes structures (109 atoms): 489 s on 8 vCPUs (AMD EPYC).", "a search for forms and paths with the learned potential PET-MAD-S 1.6, which only proposes structures (109 atoms): 1,161 s on 8 vCPUs (AMD EPYC).", "the choice of the next runs, with any further paths from the learned potential PET-OMat-S 1.0, 11 runs: 2 to 78 s each on 4 vCPUs (AMD EPYC, Intel Xeon).", "a r²SCAN single point in VASP, to screen a proposed structure, 30 runs (109 atoms): 633 to 1,792 s each on 16 vCPUs (AMD EPYC, Intel Xeon).", "a r²SCAN relaxation in VASP, with the guest's force constants (109 atoms): 3,103 s on 32 vCPUs (AMD EPYC).", "a r²SCAN search for a saddle in VASP, with the guest's force constants and a descent to its ends, 5 runs (109 atoms): 2,486 to 12,089 s each on 32 vCPUs (AMD EPYC, Intel Xeon).", "a r²SCAN search for a saddle in VASP, from an elastic band, with the guest's force constants and a descent to its ends, 3 runs (109 atoms): 5,728 to 11,613 s each on 32 vCPUs (AMD EPYC).", "PBEsol single points in VASP, with and without spin, 2 runs (109 atoms): 2,029 to 2,213 s each on 16 vCPUs (AMD EPYC)."]}